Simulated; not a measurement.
{"material": "P3₂21 SiO₂(10-10) on R-3 La₄Ti₃O₁₂(0001)", "family": "junctions of semiconductors and insulators", "design": {"substrate": "La4Ti3O12", "film": "SiO2", "fit": 1}, "method": "One abrupt interface between two stoichiometric slabs in vacuum, at 0 K, with the film strained to the substrate. Indices are on the axes of each space group's standard setting. Each crystal was relaxed beforehand in r²SCAN+rVV10 in VASP. The learned potential PET-MAD ranked its faces and endings, and with D3 chose the arrangement, and but for magnetic metals and some other magnets set the film's thinning and inner displacements and each slab's far face, which DFT holds as they are. r²SCAN+rVV10 in our DFT code (PAW, 480 eV, dipole correction) relaxed up to 6 Å on each side of the interface, and the same atoms of each slab alone, for up to three pairs of endings. The values are those of the pair whose joined cell has the lowest energy in that DFT, once their unlike far faces are allowed for. The joined cells have the same atoms, and what one far face costs more than another is taken from single points of the same method, on slabs as wide as one repeat of the ending, which have those far faces, as the potential relaxed them, under the same top. Band edges are those of the unstrained bulk crystals in HSE06, plus any spin–orbit shift, lined up by the atoms' potentials in each slab's middle, and followed to the interface along any field there. The spin–orbit shifts of La₄Ti₃O₁₂ are from r²SCAN in VASP.", "check_against_measurements": {"summary": "The valence offsets were compared with published measurements on 103 pairs, whatever face was measured, and the conduction offsets on 40, many of them derived from measured gaps. They were 0.91 and 0.93 eV off (root mean square). Half of the valence offsets were within 0.38 eV, but 19 missed by over 1 eV, and the worst by 3.9 eV. Sorted afterwards, those with a face that is said to be made neutral by a partly filled plane, or with a warning of a field, did no better than predicting no change, and those with a gap of over 6 eV were about 1.2 eV off. The work and the dipole are unchecked. About a fifth of the library was added after this comparison: most of its magnets, ordered alloys and semimetals, every crystal of over 24 atoms, and those with Pr, Nd or a noble gas.", "properties": {"valence offset": {"bar": "missed, with a mean error in a change of 0.92 eV, against a bar of 0.35 and 1.76 for predicting no change", "least_change_taken_as_resolved": "0.95 eV"}, "conduction offset": {"bar": "missed, with a mean error in a change of 0.70 eV, against a bar of 0.35 and 1.42 for predicting no change", "least_change_taken_as_resolved": "0.95 eV"}}}, "known_limit": "Our DFT code often warns that a k-mesh, which is shifted off Γ, lacks the crystal's symmetry. For 107 bulk crystals with that warning, the HSE06 gaps were within 0.1 eV of VASP's. Its effect on the slabs is untested.", "warnings": ["Nothing tests how far the two crystals would react in time, or whether this interface could be grown. Other faces, endings or oxygen contents can give very different values."], "caution": "Some of these results are doubtful; see the notes after them.", "substrate": {"formula": "La4Ti3O12", "space_group": "R-3", "lattice_lengths_A": [5.55, 5.55, 26.082], "face": "(0001)", "cells_in_the_ending": 1, "outer_planes_before_relaxing": "La, O₃ at 0.3 Å, Ti at 1.1 Å, LaO₃ at 2.4 Å", "on_the_relaxed_bare_face": "each element's outermost atom lies at a depth of 0.0 Å for La, 0.0 Å for O and 0.8 Å for Ti", "hse06_gap_eV": 4.5, "r2scan_rvv10_gap_without_spin_orbit_coupling_eV": 3.38, "spin_orbit_coupling_included": true, "bare_ionisation_energy_eV": 6.13, "bare_electron_affinity_eV": 1.64}, "film": {"formula": "SiO2", "space_group": "P3_221", "lattice_lengths_A": [4.874, 4.874, 5.383], "face": "(10-10)", "cells_in_the_ending": 1, "outer_planes_before_relaxing": "O, Si at 0.6 Å, O at 1.1 Å, O at 1.7 Å", "on_the_relaxed_bare_face": "each element's outermost atom lies at a depth of 0.0 Å for O and 1.4 Å for Si", "note": "The lattice lengths are the unstrained crystal's, and the bare levels the strained film's.", "hse06_gap_eV": 7.86, "r2scan_rvv10_gap_without_spin_orbit_coupling_eV": 6.59, "spin_orbit_coupling_included": false, "bare_ionisation_energy_eV": null, "bare_electron_affinity_eV": null}, "fit": "2 cells of SiO₂(10-10) on 2 of La₄Ti₃O₁₂(0001), with [0001] along [1-210], in 53.3 Å² and 204 atoms; the film is strained by +3.1% and −1.4% in the plane and −0.5% along its normal", "values": {"valence_offset_eV": -1.71, "conduction_offset_eV": 1.66, "work_of_separation_J_per_m2": null, "shortest_distance_across_A": 1.63, "interface_dipole_eV": null, "alignment": "straddling (type I), with the lower conduction edge in La₄Ti₃O₁₂ and the higher valence edge in La₄Ti₃O₁₂"}, "standard_errors": {}, "definitions": {"valence_offset_eV": "The film's valence edge less the substrate's.", "conduction_offset_eV": "The film's conduction edge less the substrate's.", "work_of_separation_J_per_m2": "The energy to part the interface into two relaxed slabs, with the film still strained.", "shortest_distance_across_A": "The shortest distance between an atom of the substrate and one of the film.", "interface_dipole_eV": "How far joining raises the film's levels against the substrate's, from where a common vacuum level puts them."}, "search": ["La₄Ti₃O₁₂ ends, before relaxing and in one cell of its face, in La, O₃ at 0.3 Å, Ti at 1.1 Å, LaO₃ at 2.4 Å", "SiO₂ ends, before relaxing and in one cell of its face, in O, Si at 0.6 Å, O at 1.1 Å, O at 1.7 Å", "SiO₂ is chiral, and the search may have laid it in either hand"], "other_endings": null, "bonding": "shortest distance across 1.63 Å (Si–O, the film's atom first); contacts within 1.17 times their covalent radii and 0.7 Å of both atoms' shortest: Si–O 3.7 per nm² at 1.63–1.64 Å, O–La 11.2 per nm² at 2.24–2.90 Å", "structure": {"cell_A": [[5.55, 0.0, 0.0], [0.0, 9.612, 0.0], [0.0, 0.0, 60.48]], "symbols": "La O O O Ti La O O O Ti O O O La Ti O O O La La O O O Ti La O O O Ti O O O La Ti O O O La La O O O Ti La O O O Ti O O O La Ti O O O La La O O O Ti La O O O Ti O O O La Ti O O O La La O O O Ti La O O O Ti O O O La Ti O O O La La O O O Ti La O O O Ti O O O La Ti O O O La O O Si Si O O O Si O O O Si Si O O O Si O O O Si Si O O O Si O O O Si Si O O O Si O O O Si Si O O O Si O O O Si Si O O O Si O O O Si Si O O O Si O O O Si Si O O O Si O O O Si Si O O O Si O O O Si Si O O O Si O", "substrate_atoms": 114, "positions_from_the_learned_potential_A": [[5.55, 3.21, 7.38], [3.93, 0.42, 7.41], [1.17, 1.2, 7.41], [3.22, 3.19, 7.41], [2.77, 1.6, 8.19], [2.77, 4.81, 9.32], [1.53, 2.73, 9.52], [4.36, 2.11, 9.53], [5.19, 4.77, 9.52], [0.0, 3.2, 10.66], [4.01, 3.71, 11.72], [1.22, 4.29, 11.71], [0.34, 1.61, 11.72], [2.77, 1.6, 11.82], [2.77, 4.81, 13.0], [4.31, 1.14, 13.81], [1.6, 0.5, 13.81], [2.41, 3.17, 13.81], [0.0, 3.2, 14.12], [2.77, 1.6, 15.81], [4.01, 3.67, 16.12], [1.17, 4.3, 16.12], [0.37, 1.64, 16.12], [0.0, 0.0, 16.93], [5.55, 3.2, 18.12], [4.32, 1.08, 18.23], [1.55, 0.52, 18.23], [2.45, 3.2, 18.23], [2.77, 1.6, 19.31], [1.23, 2.12, 20.39], [4.0, 2.68, 20.39], [3.1, 0.0, 20.39], [0.0, 0.0, 20.51], [5.55, 3.2, 21.69], [4.31, 4.34, 22.51], [1.6, 3.71, 22.51], [5.18, 1.57, 22.51], [2.77, 1.6, 22.81], [2.77, 4.81, 24.51], [1.24, 2.07, 24.81], [3.95, 2.7, 24.81], [3.14, 0.04, 24.81], [0.0, 3.2, 25.63], [2.78, 1.56, 26.78], [4.34, 4.27, 26.99], [1.58, 3.7, 26.94], [5.23, 1.53, 26.79], [5.53, 0.02, 28.06], [4.08, 0.77, 29.0], [1.34, 1.17, 28.84], [3.11, 3.3, 29.22], [5.52, 3.13, 29.27], [2.66, 1.53, 30.32], [1.42, 2.56, 31.1], [4.04, 2.15, 31.65], [5.21, 4.78, 31.14], [1.27, 8.72, 32.55], [2.77, 8.02, 7.38], [1.16, 5.23, 7.41], [3.95, 6.0, 7.41], [0.45, 8.0, 7.41], [5.55, 6.41, 8.19], [5.55, 0.0, 9.32], [4.31, 7.53, 9.52], [1.59, 6.92, 9.53], [2.42, 9.57, 9.52], [2.78, 8.01, 10.66], [1.23, 8.52, 11.72], [3.99, 9.1, 11.71], [3.11, 6.42, 11.72], [0.0, 6.41, 11.82], [5.55, 9.61, 13.0], [1.54, 5.94, 13.81], [4.38, 5.31, 13.81], [5.18, 7.97, 13.81], [2.77, 8.01, 14.12], [-0.0, 6.41, 15.81], [1.24, 8.48, 16.12], [3.95, 9.11, 16.12], [3.14, 6.44, 16.12], [2.77, 4.81, 16.93], [2.77, 8.01, 18.12], [1.55, 5.89, 18.23], [4.32, 5.33, 18.23], [5.23, 8.01, 18.23], [-0.0, 6.41, 19.31], [4.0, 6.93, 20.39], [1.23, 7.49, 20.39], [0.32, 4.81, 20.39], [2.77, 4.81, 20.51], [2.77, 8.01, 21.69], [1.54, 9.15, 22.51], [4.38, 8.51, 22.51], [2.41, 6.37, 22.51], [-0.0, 6.41, 22.81], [-0.0, 9.61, 24.51], [4.01, 6.87, 24.81], [1.17, 7.51, 24.81], [0.37, 4.84, 24.81], [2.77, 8.01, 25.63], [0.0, 6.43, 26.81], [1.55, 8.98, 26.95], [4.28, 8.53, 26.94], [2.47, 6.36, 26.89], [2.76, 4.78, 28.01], [1.11, 5.34, 29.0], [3.89, 5.95, 29.19], [0.19, 8.03, 29.11], [2.74, 8.01, 29.06], [0.02, 6.34, 30.37], [4.59, 7.44, 31.87], [1.65, 6.81, 31.12], [2.44, 9.43, 30.82], [2.68, 4.59, 31.44], [4.78, 0.58, 53.1], [1.42, 2.34, 52.78], [2.25, 3.42, 52.02], [0.4, 1.07, 52.25], [1.67, 4.84, 51.87], [3.54, 3.17, 51.16], [0.03, 1.56, 50.7], [4.31, 2.27, 50.03], [3.15, 1.32, 49.44], [4.92, 3.22, 48.87], [1.79, 4.17, 48.32], [2.45, 0.82, 48.07], [0.59, 3.23, 47.79], [1.23, 1.77, 47.56], [3.65, 0.79, 46.98], [5.49, 3.75, 46.41], [4.29, 9.48, 45.83], [3.09, 3.75, 45.25], [4.94, 0.79, 44.68], [1.8, 1.77, 44.11], [2.45, 3.23, 43.87], [0.59, 0.82, 43.59], [1.23, 4.17, 43.36], [3.65, 3.2, 42.79], [5.49, 1.35, 42.21], [4.29, 2.27, 41.63], [3.09, 1.35, 41.06], [4.94, 3.19, 40.48], [1.8, 4.17, 39.91], [2.45, 0.82, 39.67], [0.59, 3.23, 39.4], [1.23, 1.77, 39.16], [3.65, 0.79, 38.59], [5.48, 3.75, 38.01], [4.34, 9.52, 37.46], [3.15, 3.78, 36.69], [4.88, 0.88, 36.3], [1.65, 1.89, 35.71], [2.45, 3.25, 35.34], [0.53, 0.86, 35.23], [1.27, 4.27, 34.85], [3.54, 2.97, 34.17], [5.37, 1.07, 33.75], [3.88, 1.68, 33.21], [2.69, 0.66, 33.37], [4.78, 5.38, 53.1], [1.42, 7.15, 52.78], [2.25, 8.23, 52.02], [0.4, 5.88, 52.25], [1.67, 0.04, 51.87], [3.54, 7.97, 51.16], [0.03, 6.37, 50.7], [4.31, 7.07, 50.03], [3.15, 6.12, 49.44], [4.92, 8.02, 48.87], [1.79, 8.98, 48.32], [2.45, 5.63, 48.07], [0.59, 8.03, 47.79], [1.23, 6.58, 47.56], [3.65, 5.6, 46.98], [5.49, 8.56, 46.41], [4.29, 4.67, 45.83], [3.09, 8.56, 45.25], [4.94, 5.6, 44.68], [1.8, 6.58, 44.11], [2.45, 8.03, 43.87], [0.59, 5.63, 43.59], [1.23, 8.98, 43.36], [3.65, 8.0, 42.79], [5.49, 6.16, 42.21], [4.29, 7.07, 41.63], [3.09, 6.16, 41.06], [4.94, 8.0, 40.48], [1.8, 8.98, 39.91], [2.45, 5.63, 39.67], [0.59, 8.03, 39.4], [1.23, 6.58, 39.16], [3.65, 5.6, 38.59], [0.01, 8.61, 38.01], [4.29, 4.68, 37.42], [3.21, 8.54, 36.86], [4.97, 5.62, 36.28], [1.86, 6.56, 35.96], [2.46, 8.0, 35.58], [0.67, 5.7, 35.28], [1.18, 8.96, 35.17], [3.4, 7.9, 34.26], [0.17, 6.55, 33.98], [4.22, 6.79, 33.33], [3.31, 5.52, 33.34]], "relaxed_positions_A": [[5.55, 3.21, 7.38], [3.93, 0.42, 7.41], [1.17, 1.2, 7.41], [3.22, 3.19, 7.41], [2.77, 1.6, 8.19], [2.77, 4.81, 9.32], [1.53, 2.73, 9.52], [4.36, 2.11, 9.53], [5.19, 4.77, 9.52], [0.0, 3.2, 10.66], [4.01, 3.71, 11.72], [1.22, 4.29, 11.71], [0.34, 1.61, 11.72], [2.77, 1.6, 11.82], [2.77, 4.81, 13.0], [4.31, 1.14, 13.81], [1.6, 0.5, 13.81], [2.41, 3.17, 13.81], [0.0, 3.2, 14.12], [2.77, 1.6, 15.81], [4.01, 3.67, 16.12], [1.17, 4.3, 16.12], [0.37, 1.64, 16.12], [0.0, 0.0, 16.93], [5.55, 3.2, 18.12], [4.32, 1.08, 18.23], [1.55, 0.52, 18.23], [2.45, 3.2, 18.23], [2.77, 1.6, 19.31], [1.23, 2.12, 20.39], [4.0, 2.68, 20.39], [3.1, 0.0, 20.39], [0.0, 0.0, 20.51], [5.55, 3.2, 21.69], [4.31, 4.34, 22.51], [1.6, 3.71, 22.51], [5.18, 1.57, 22.51], [2.77, 1.6, 22.81], [2.77, 4.81, 24.51], [1.24, 2.07, 24.81], [3.95, 2.7, 24.81], [3.14, 0.04, 24.81], [0.0, 3.2, 25.63], [2.79, 1.56, 26.79], [4.33, 4.27, 27.0], [1.57, 3.7, 26.96], [5.24, 1.54, 26.82], [5.53, 0.02, 28.07], [4.08, 0.75, 29.02], [1.34, 1.15, 28.87], [3.11, 3.29, 29.22], [5.53, 3.13, 29.26], [2.67, 1.54, 30.32], [1.43, 2.58, 31.11], [4.03, 2.14, 31.68], [5.2, 4.78, 31.15], [1.26, 8.71, 32.56], [2.77, 8.02, 7.38], [1.16, 5.23, 7.41], [3.95, 6.0, 7.41], [0.45, 8.0, 7.41], [5.55, 6.41, 8.19], [5.55, 0.0, 9.32], [4.31, 7.53, 9.52], [1.59, 6.92, 9.53], [2.42, 9.57, 9.52], [2.78, 8.01, 10.66], [1.23, 8.52, 11.72], [3.99, 9.1, 11.71], [3.11, 6.42, 11.72], [0.0, 6.41, 11.82], [5.55, 9.61, 13.0], [1.54, 5.94, 13.81], [4.38, 5.31, 13.81], [5.18, 7.97, 13.81], [2.77, 8.01, 14.12], [0.0, 6.41, 15.81], [1.24, 8.48, 16.12], [3.95, 9.11, 16.12], [3.14, 6.44, 16.12], [2.77, 4.81, 16.93], [2.77, 8.01, 18.12], [1.55, 5.89, 18.23], [4.32, 5.33, 18.23], [5.23, 8.01, 18.23], [0.0, 6.41, 19.31], [4.0, 6.93, 20.39], [1.23, 7.49, 20.39], [0.32, 4.81, 20.39], [2.77, 4.81, 20.51], [2.77, 8.01, 21.69], [1.54, 9.15, 22.51], [4.38, 8.51, 22.51], [2.41, 6.37, 22.51], [0.0, 6.41, 22.81], [0.0, 9.61, 24.51], [4.01, 6.87, 24.81], [1.17, 7.51, 24.81], [0.37, 4.84, 24.81], [2.77, 8.01, 25.63], [0.0, 6.44, 26.81], [1.54, 8.97, 26.96], [4.28, 8.54, 26.95], [2.48, 6.36, 26.91], [2.77, 4.79, 28.0], [1.11, 5.34, 29.01], [3.86, 5.95, 29.21], [0.17, 8.02, 29.13], [2.75, 8.03, 29.08], [0.02, 6.33, 30.36], [4.6, 7.43, 31.9], [1.65, 6.82, 31.13], [2.44, 9.45, 30.86], [2.69, 4.61, 31.42], [4.79, 0.58, 53.12], [1.42, 2.34, 52.8], [2.26, 3.42, 52.04], [0.41, 1.08, 52.27], [1.67, 4.85, 51.89], [3.54, 3.17, 51.18], [0.03, 1.56, 50.72], [4.31, 2.27, 50.05], [3.15, 1.32, 49.46], [4.92, 3.22, 48.89], [1.8, 4.18, 48.34], [2.45, 0.83, 48.09], [0.59, 3.23, 47.81], [1.24, 1.77, 47.58], [3.65, 0.8, 47.0], [5.5, 3.76, 46.43], [4.3, 9.48, 45.85], [3.09, 3.76, 45.27], [4.94, 0.8, 44.7], [1.8, 1.78, 44.13], [2.45, 3.23, 43.89], [0.59, 0.83, 43.61], [1.24, 4.18, 43.38], [3.65, 3.2, 42.81], [5.5, 1.36, 42.23], [4.3, 2.27, 41.65], [3.09, 1.36, 41.08], [4.94, 3.2, 40.5], [1.8, 4.18, 39.93], [2.45, 0.83, 39.69], [0.59, 3.23, 39.42], [1.24, 1.77, 39.18], [3.65, 0.8, 38.61], [5.48, 3.76, 38.04], [4.34, 9.52, 37.47], [3.15, 3.77, 36.74], [4.89, 0.87, 36.32], [1.66, 1.87, 35.75], [2.45, 3.24, 35.38], [0.54, 0.85, 35.24], [1.26, 4.25, 34.91], [3.55, 2.97, 34.22], [5.38, 1.08, 33.78], [3.88, 1.68, 33.24], [2.71, 0.65, 33.43], [4.79, 5.39, 53.12], [1.42, 7.15, 52.8], [2.26, 8.23, 52.04], [0.41, 5.88, 52.27], [1.67, 0.04, 51.89], [3.54, 7.98, 51.18], [0.03, 6.37, 50.72], [4.31, 7.08, 50.05], [3.15, 6.13, 49.46], [4.92, 8.03, 48.89], [1.8, 8.99, 48.34], [2.45, 5.63, 48.09], [0.59, 8.04, 47.81], [1.24, 6.58, 47.58], [3.65, 5.6, 47.0], [5.5, 8.56, 46.43], [4.3, 4.67, 45.85], [3.09, 8.56, 45.27], [4.94, 5.6, 44.7], [1.8, 6.58, 44.13], [2.45, 8.04, 43.89], [0.59, 5.64, 43.61], [1.24, 8.98, 43.38], [3.65, 8.01, 42.81], [5.5, 6.16, 42.23], [4.3, 7.08, 41.65], [3.09, 6.16, 41.08], [4.94, 8.0, 40.5], [1.8, 8.98, 39.93], [2.45, 5.64, 39.69], [0.59, 8.04, 39.42], [1.24, 6.58, 39.18], [3.65, 5.6, 38.61], [0.0, 8.61, 38.03], [4.29, 4.68, 37.43], [3.2, 8.54, 36.9], [4.97, 5.63, 36.31], [1.86, 6.55, 35.99], [2.46, 8.0, 35.6], [0.68, 5.69, 35.3], [1.18, 8.94, 35.2], [3.43, 7.9, 34.3], [0.18, 6.53, 34.0], [4.22, 6.78, 33.35], [3.28, 5.53, 33.37]], "largest_force_eV_per_A": 0.022}, "notes_on_the_results": {"warnings": ["The joined cell has rearranged, moving an atom of La in La₄Ti₃O₁₂ by 1.9 Å, and another search could end elsewhere.", "Alone, the slab of SiO₂ has rearranged, moving an atom of Si by 1.7 Å. Its bare levels are that slab's, and the work is measured against it.", "The comparison with measurements ranked the pairs of endings by their works of separation less the learned potential's costs of cutting their faces, and wasn't repeated with this ranking."], "why_null": "Values of bare_ionisation_energy_eV, bare_electron_affinity_eV, work_of_separation_J_per_m2, interface_dipole_eV and other_endings that aren't known to be sound are left out."}, "run_times": ["structure search with the learned potential PET-MAD and D3 (204 atoms): 1,062 s on 16 vCPUs (AMD EPYC).", "r²SCAN+rVV10 potentials and edges of a bulk crystal in our DFT code, 2 runs (9 to 19 atoms): 8 s each on 16 vCPUs (AMD EPYC).", "HSE06 band edges of a bulk crystal in our DFT code (19 atoms): 15 s on 60 vCPUs (AMD EPYC).", "HSE06 band edges of a bulk crystal in our DFT code (9 atoms): 16 s on 16 vCPUs (AMD EPYC).", "r²SCAN+rVV10 relaxation of a slab in our DFT code, 5 runs (90 to 204 atoms): 124 to 1,211 s each on 16 vCPUs (Intel Xeon).", "r²SCAN+rVV10 single point of a slab in our DFT code, 5 runs (90 to 204 atoms): 26 to 302 s each on 16 vCPUs (AMD EPYC, Intel Xeon).", "r²SCAN+rVV10 single points of two or three slabs that differ in their far faces, for the ranking, in our DFT code (45 to 54 atoms): 90 s on 16 vCPUs (Intel Xeon).", "HSE06 band edges of La₄Ti₃O₁₂, at listed points and over the zone, in our DFT code (19 atoms): 30 s on 16 vCPUs (Intel Xeon).", "HSE06 band edges of SiO₂, at listed points and over the zone, in our DFT code (9 atoms): 8 s on 16 vCPUs (AMD EPYC)."]}